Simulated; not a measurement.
{"formula": "CaGa2Br6", "space_group": "R3", "property": "effective masses", "method": {"name": "r²SCAN+rVV10 without spin–orbit coupling or phonons, as the bare bands' conductivity masses, averaged over each edge's carriers at 300 K", "program": "The DFT code and BoltzTraP2 26.3.1", "known_error": "We have no test on bands as narrow as its holes', whose masses depend strongly on the functional, and whose real carriers often hop as small polarons, while in our tests the electrons' masses of 12 semiconductors were 8% off HSE06's."}, "notes": ["A carrier's mass is the harmonic mean over directions.", "The distance to the next band is the least at one k-point, among the states within 0.1 eV of the edge.", "Coordinates of k are in the reciprocal axes of the conventional cell.", "The remaining notes are on the crystal's structure and ground state.", "The gap of a halide in r²SCAN+rVV10 is typically 25 to 35% too narrow, by our tests."], "values": {"electron_mass_mₑ": 1.1, "electron_masses_by_direction_mₑ": {"in the ab plane": 0.79, "along c": 3.8}, "electron_density_of_states_mass_mₑ": 1.3, "effective_density_of_conduction_states_at_300_K_per_cm3": 3.8e+19, "conduction_bottom_at": "zone-boundary point k = (0, 0, 1.5)", "distance_to_the_next_conduction_band_eV": 0.95, "hole_mass_mₑ": 4.0, "hole_masses_by_direction_mₑ": {"in the ab plane": 6.3, "along c": 2.4}, "hole_density_of_states_mass_mₑ": 8.6, "effective_density_of_valence_states_at_300_K_per_cm3": 6.3e+20, "valence_top_at": "zone-boundary point k = (0, 0.5, 1)", "distance_to_the_next_valence_band_eV": 1.0}, "structure": {"cell": {"a": 6.788, "c": 21.608}, "sites": [["Ca", "3a", 0, 0, 0], ["Ga", "3a", 0, 0, 0.2784], ["Ga", "3a", 0, 0, 0.3876], ["Br", "9b", 0.009, 0.3276, 0.0916], ["Br", "9b", 0.0087, 0.6822, 0.9082]], "relaxed_in": "r²SCAN+rVV10", "starting_structure": "a guess, made by putting other elements into a known structure and scaling its cell"}, "ground_state": {"method": "r²SCAN+rVV10", "program": "dft", "energy_above_hull_meV_per_atom": 5, "magnetic_order": "none"}, "run_times": {"this_property": ["r²SCAN+rVV10 single point with band energies (9 atoms, 50 k-points, bands at 36 k-points): 21 s on 4 vCPUs (Intel Xeon).", "r²SCAN+rVV10 single point with band energies, 4 runs (9 atoms, 50 k-points): from 17 s (bands at 320 k-points) to 25 s (bands at 268 k-points) on 16 vCPUs (Intel Xeon), summing to 84 s.", "BoltzTraP2, band interpolation and Boltzmann transport (9 atoms, 2 bands, 538 irreducible k-points): 5 s on 4 vCPUs (AMD EPYC).", "Together these used 24 vCPU-minutes."]}}